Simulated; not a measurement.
{"material": "Fm-3m CeO₂(111) on R-3m KPrO₂(0001)", "family": "junctions of semiconductors and insulators", "design": {"substrate": "KPrO2", "film": "CeO2", "fit": 1}, "method": "One abrupt interface between two stoichiometric slabs in vacuum, at 0 K, with the film strained to the substrate. Indices are on the axes of each space group's standard setting. Each crystal was relaxed beforehand in r²SCAN+rVV10 in VASP. The learned potential PET-MAD ranked its faces and endings, and with D3 chose the arrangement, and but for magnetic metals and some other magnets set the film's thinning and inner displacements and each slab's far face, which DFT holds as they are. r²SCAN+rVV10 in our DFT code (PAW, 480 eV, dipole correction) relaxed up to 6 Å on each side of the interface, and the same atoms of each slab alone, for up to three pairs of endings. The values are those of the pair with the highest work of separation less the cost of its two cuts, which is the potential's less what the bare slabs gain in DFT. Band edges are those of the unstrained bulk crystals in HSE06, plus any spin–orbit shift from r²SCAN in VASP, lined up by the atoms' potentials in each slab's middle, and followed to the interface along any field there.", "check_against_measurements": {"summary": "The valence offsets were compared with published measurements on 103 pairs, whatever face was measured, and the conduction offsets on 40, many of them derived from measured gaps. They were 0.91 and 0.93 eV off (root mean square). Half of the valence offsets were within 0.38 eV, but 19 missed by over 1 eV, and the worst by 3.9 eV. Sorted afterwards, those with a face that is said to be made neutral by a partly filled plane, or with a warning of a field, did no better than predicting no change, and those with a gap of over 6 eV were about 1.2 eV off. The work and the dipole are unchecked. About a fifth of the library was added after this comparison: most of its magnets, ordered alloys and semimetals, every crystal of over 24 atoms, and those with Pr, Nd or a noble gas.", "properties": {"valence offset": {"bar": "missed, with a mean error in a change of 0.92 eV, against a bar of 0.35 and 1.76 for predicting no change", "least_change_taken_as_resolved": "0.95 eV"}, "conduction offset": {"bar": "missed, with a mean error in a change of 0.70 eV, against a bar of 0.35 and 1.42 for predicting no change", "least_change_taken_as_resolved": "0.95 eV"}}}, "warnings": ["The 4f electrons of Pr are held in the core, as for a trivalent atom, by pslibrary's PAW files with an added f projector that was set by agreement with VASP.", "In real KPrO₂, 4f levels can lie inside this gap, which may then be narrower by over 1 eV, with a higher valence edge, and neither code has them.", "Nothing tests how far the two crystals would react in time, or whether this interface could be grown. Other faces, endings or oxygen contents can give very different values."], "caution": "Some of these results are doubtful; see the notes after them.", "substrate": {"formula": "KPrO2", "space_group": "R-3m", "lattice_lengths_A": [3.647, 3.647, 18.618], "face": "(0001)", "cells_in_the_ending": 2, "outer_planes_before_relaxing": "K, O₂ at 1.9 Å", "on_the_relaxed_bare_face": "each element's outermost atom lies at a depth of 0.0 Å for K, 1.5 Å for O and 2.7 Å for Pr", "hse06_gap_eV": 5.02, "r2scan_rvv10_gap_without_spin_orbit_coupling_eV": 4.01, "spin_orbit_coupling_included": true, "bare_ionisation_energy_eV": 2.58, "bare_electron_affinity_eV": -2.44}, "film": {"formula": "CeO2", "space_group": "Fm-3m", "lattice_lengths_A": [5.422, 5.422, 5.422], "face": "(111)", "cells_in_the_ending": 1, "outer_planes_before_relaxing": "O, Ce at 0.8 Å, O at 1.6 Å", "on_the_relaxed_bare_face": "each element's outermost atom lies at a depth of 0.0 Å for O and 0.9 Å for Ce", "note": "The lattice lengths are the unstrained crystal's, and the bare levels the strained film's.", "hse06_gap_eV": 3.48, "r2scan_rvv10_gap_without_spin_orbit_coupling_eV": 2.23, "spin_orbit_coupling_included": true, "bare_ionisation_energy_eV": 7.55, "bare_electron_affinity_eV": 4.07}, "fit": "2 cells of CeO₂(111) on 2 of KPrO₂(0001), with [10-1] along [11-20], in 23.0 Å² and 60 atoms; the film is strained by −4.9% and −4.9% in the plane and +6.4% along its normal", "values": {"valence_offset_eV": -2.15, "conduction_offset_eV": -3.69, "work_of_separation_J_per_m2": 0.41, "shortest_distance_across_A": 3.04, "interface_dipole_eV": 2.81, "alignment": "staggered (type II), with the lower conduction edge in CeO₂ and the higher valence edge in KPrO₂"}, "standard_errors": {}, "definitions": {"valence_offset_eV": "The film's valence edge less the substrate's.", "conduction_offset_eV": "The film's conduction edge less the substrate's.", "work_of_separation_J_per_m2": "The energy to part the interface into two relaxed slabs, with the film still strained.", "shortest_distance_across_A": "The shortest distance between an atom of the substrate and one of the film.", "interface_dipole_eV": "How far joining raises the film's levels against the substrate's, from where a common vacuum level puts them."}, "search": ["the learned potential PET-MAD, with D3's dispersion, relaxed 32 placings, and has a work of separation of 0.84 J/m² for this one", "KPrO₂(0001) is made neutral by a partly filled outer plane, and ends, before relaxing and in 2 cells of its face, in K, O₂ at 1.9 Å", "CeO₂ ends, before relaxing and in one cell of its face, in O, Ce at 0.8 Å, O at 1.6 Å", "the potential has no spin, and was given La in place of Pr"], "other_endings": [], "bonding": "shortest distance across 3.04 Å (O–K, the film's atom first); contacts within 1.17 times their covalent radii and 0.7 Å of both atoms' shortest: O–K 13.0 per nm² at 3.04–3.10 Å", "structure": {"cell_A": [[-1.824, 3.158, 0.0], [-5.471, -3.158, 0.0], [0.0, 0.0, 53.76]], "symbols": "K O O Pr Pr O O K K O O Pr Pr O O K K O O Pr Pr O O K O Ce O O Ce O O Ce O O Ce O O Ce O O Ce O O Ce O O Ce O O Ce O O Ce O O Ce O O Ce O", "substrate_atoms": 24, "positions_from_the_learned_potential_A": [[-3.82, -0.1, 7.44], [-5.42, -1.02, 9.21], [-1.94, -1.12, 9.02], [-1.82, 1.06, 10.17], [-3.66, -2.11, 10.43], [-3.61, 0.03, 11.58], [-1.89, 3.12, 11.5], [-1.82, -1.05, 13.41], [-5.47, -1.05, 13.41], [-3.65, -2.11, 15.3], [-1.82, 1.05, 15.3], [-5.47, -3.16, 16.51], [-3.65, 0.0, 16.51], [-1.82, -1.05, 17.73], [-5.47, -1.05, 17.73], [-1.82, 1.05, 19.61], [-3.65, -2.11, 19.61], [-3.68, -0.02, 21.36], [-7.24, 0.03, 21.44], [-5.48, -1.06, 22.8], [-3.64, 2.1, 22.58], [-1.88, 1.02, 23.72], [-5.38, 1.1, 23.88], [-3.5, 0.07, 25.66], [-1.56, 1.17, 46.32], [-3.38, 2.23, 45.46], [-3.39, 0.12, 44.6], [-3.38, 2.23, 42.99], [-3.38, 0.12, 42.13], [-1.56, 1.18, 41.28], [-3.39, 0.12, 39.67], [-1.56, 1.18, 38.82], [-3.39, 2.23, 37.96], [-1.56, 1.18, 36.34], [-3.39, 2.23, 35.48], [-3.39, 0.12, 34.63], [-3.39, 2.23, 33.0], [-3.38, 0.13, 32.18], [-1.55, 1.18, 31.3], [-3.36, 0.14, 29.68], [-1.56, 1.17, 28.8], [-3.45, 2.2, 27.83], [-5.21, 1.17, 46.32], [-5.21, -0.93, 45.46], [-7.03, 0.12, 44.6], [-5.21, -0.93, 42.99], [-7.03, 0.12, 42.13], [-5.21, 1.18, 41.28], [-7.03, 0.12, 39.67], [-5.21, 1.18, 38.82], [-5.21, -0.93, 37.96], [-5.21, 1.18, 36.34], [-5.21, -0.93, 35.48], [-7.04, 0.12, 34.63], [-5.21, -0.93, 33.01], [-7.04, 0.12, 32.18], [-5.22, 1.17, 31.28], [-7.07, 0.1, 29.64], [-5.21, 1.17, 28.9], [-5.17, -0.91, 27.92]], "relaxed_positions_A": [[-3.82, -0.1, 7.44], [-5.42, -1.02, 9.21], [-1.94, -1.12, 9.02], [-1.82, 1.06, 10.17], [-3.66, -2.11, 10.43], [-3.61, 0.03, 11.58], [-1.89, 3.12, 11.5], [-1.82, -1.05, 13.41], [-5.47, -1.05, 13.41], [-3.65, -2.11, 15.3], [-1.82, 1.05, 15.3], [-5.47, -3.16, 16.51], [-3.65, 0.0, 16.51], [-1.82, -1.05, 17.73], [-5.47, -1.05, 17.73], [-1.82, 1.05, 19.61], [-3.65, -2.11, 19.61], [-3.69, -0.03, 21.43], [-7.23, 0.03, 21.53], [-5.48, -1.06, 22.85], [-3.64, 2.11, 22.6], [-1.89, 1.01, 23.79], [-5.36, 1.11, 23.95], [-3.49, 0.08, 25.62], [-1.56, 1.17, 46.33], [-3.39, 2.23, 45.46], [-3.39, 0.12, 44.61], [-3.39, 2.23, 42.99], [-3.39, 0.12, 42.13], [-1.56, 1.18, 41.29], [-3.39, 0.12, 39.67], [-1.57, 1.18, 38.82], [-3.39, 2.23, 37.97], [-1.57, 1.18, 36.34], [-3.39, 2.23, 35.49], [-3.39, 0.12, 34.64], [-3.4, 2.23, 33.01], [-3.39, 0.13, 32.17], [-1.56, 1.18, 31.3], [-3.36, 0.14, 29.7], [-1.57, 1.18, 28.81], [-3.44, 2.2, 27.87], [-5.21, 1.17, 46.33], [-5.21, -0.93, 45.46], [-7.04, 0.12, 44.61], [-5.21, -0.93, 42.99], [-7.03, 0.12, 42.13], [-5.21, 1.18, 41.29], [-7.04, 0.12, 39.67], [-5.21, 1.18, 38.82], [-5.21, -0.93, 37.97], [-5.21, 1.18, 36.34], [-5.21, -0.93, 35.49], [-7.04, 0.12, 34.64], [-5.21, -0.93, 33.01], [-7.04, 0.12, 32.17], [-5.22, 1.17, 31.28], [-7.07, 0.11, 29.66], [-5.22, 1.17, 28.9], [-5.18, -0.91, 27.96]], "largest_force_eV_per_A": 0.014}, "notes_on_the_results": {"warnings": ["Alone, the slab of KPrO₂ has states deep in its gap, as a face that isn't fully reconstructed does. Its bare levels, the dipole and the work may therefore be far from a real surface's, and so may the line-up where the crystals hardly bond.", "In the slab of CeO₂, the elements' potentials have shifted from the bulk's by amounts that differ by 0.31 eV, and their mean places its edges."]}, "run_times": ["structure search with the learned potential PET-MAD and D3 (60 atoms): 131 s on 16 vCPUs (AMD EPYC).", "r²SCAN+rVV10 potentials and edges of a bulk crystal in our DFT code (4 atoms): 7 s on 16 vCPUs (AMD EPYC).", "HSE06 band edges of a bulk crystal in our DFT code, 2 runs (3 to 4 atoms): 38 to 74 s each on 16 vCPUs (AMD EPYC).", "r²SCAN+rVV10 potentials and edges of a bulk crystal in our DFT code (3 atoms): 14 s on 16 vCPUs (AMD EPYC).", "r²SCAN+rVV10 relaxation of a slab in our DFT code, 2 runs (36 to 60 atoms): 325 to 2,569 s each on 16 vCPUs (AMD EPYC, Intel Xeon).", "r²SCAN+rVV10 single point of a slab in our DFT code, 2 runs (36 to 60 atoms): 78 to 1,053 s each on 16 vCPUs (Intel Xeon).", "r²SCAN+rVV10 relaxation of a slab in our DFT code (24 atoms): 43 s on 16 vCPUs (AMD EPYC).", "r²SCAN+rVV10 single point of a slab in our DFT code (24 atoms): 39 s on 16 vCPUs (Intel Xeon)."]}